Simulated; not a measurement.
{"property": "energy of slip along a plane", "host": "AlAs", "host_structure": "zinc-blende", "slip": "slip by 1/6[1 1 -2] on (1 1 1), in the glide set", "condition": "2×10²⁰ free electrons per cm³", "series": ["The slip by 1/6[1 1 -2] on (1 1 1), in the glide set in zinc-blende AlAs, by free carriers"], "definition": "It's the generalised stacking-fault energy: the excess over the perfect crystal, for each unit of area, as the crystal above a plane slips on that below. Its highest value is the unstable fault energy, and isn't a dislocation's Peierls barrier. On the straight path the atoms and the cell relax only along the normal. No atom relaxes along the vector, and the plane keeps its smallest cell, so a lower route may exist. The carriers have a uniform background of opposite charge in place of dopants, in the neutral crystal's lattice. The smearing weakens their binding, and a deep level can draw only on the carriers of this short cell.", "method": "r²SCAN, with plane waves and PAW, in a leaning periodic cell of 14 atoms with no vacuum, and one slip plane in its 23 Å. The learned potential PET-MAD mapped 99 shifts, up to 0.8 Å to either side of the straight path, in the unstrained neutral crystal. It found no route over 4% lower, and r²SCAN's top fell by under 2% when it was shaken and freed sideways. The plane waves faded out smoothly about a cutoff of 390 eV, with Gaussian smearing of 0.1 eV, and energies are taken to zero width. It was relaxed on 9×9×1 (generalised) k-points, and its energy is on 20×20×2 (generalised). The DFT code's search for lower electronic states ran on each final structure, and included magnetic ones. HSE06, PBEsol and LDA repeated the highest points and the end as single points on r²SCAN's structures, at 300, 300 and 300 eV. The structures were scaled by 0.999 for PBEsol and 0.991 for LDA, which brings the pure host to that functional's own volume. HSE06 took the coarser mesh, and its energies add r²SCAN's change from that to the finer one. There is no spin–orbit coupling, and no vibration or temperature. Neighbours are listed out to 3.00 Å, or to 1.22 times the nearest one's distance if that is more.", "known_errors": "The energy of slip hasn't been checked against measurements. Cells half as long again moved six curves' tops by 0.3% on average. A search on a wider grid, with about four times the points, found no lower unbroken path for any of 20 curves drawn at random. The effect of strain or of carriers hasn't been checked against measurements.", "geometry_r2SCAN": {"vector_in_the_printed_cells_ang": [2.008, 1.159, 0.0], "its_length_ang": 2.318, "gap_between_the_atomic_planes_ang": 0.82}, "straight_path": {"highest_energy_mJ_per_m2": {"r2SCAN": 1339, "HSE06": 1353, "PBEsol": 1294, "LDA": 1335}, "agreement": "The methods agree on the sign. They span 59, or 4% of their mean size.", "its_share_of_the_vector": 0.5, "steepest_slope_r2SCAN_GPa": 18.8, "curve_r2SCAN": {"share_of_the_vector": [0.1, 0.2, 0.3, 0.4, 0.5, 0.6, 0.7, 0.8, 0.9, 1.0], "energy_mJ_per_m2": [211, 629, 1012, 1256, 1339, 1262, 1024, 650, 240, 32.6], "restoring_stress_GPa": [15.81, 18.48, 13.86, 7.07, 0.11, -6.82, -13.56, -18.1, -15.52, 0.0], "expansion_along_the_normal_ang": [0.04, 0.11, 0.18, 0.22, 0.24, 0.22, 0.18, 0.12, 0.06, 0.02], "shortest_distance_across_the_plane_ang": ["As–Al 2.38", "As–Al 2.33", "As–Al 2.31", "As–Al 2.31", "As–Al 2.31", "As–Al 2.31", "As–Al 2.32", "As–Al 2.33", "As–Al 2.38", "As–Al 2.46"]}, "at_the_highest_point_r2SCAN": {"on_the_coarser_mesh_mJ_per_m2": 1342, "nearest_inequivalent_atoms": [{"element": "As", "height_ang": -3.81, "neighbours_ang": "1 Al at 2.453, 3 Al at 2.460", "bader_charge_e": -2.1}, {"element": "Al", "height_ang": -2.99, "neighbours_ang": "1 As at 2.422, 3 As at 2.460", "bader_charge_e": 2.12}, {"element": "As", "height_ang": -0.57, "neighbours_ang": "2 Al at 2.305, 1 Al at 2.422", "bader_charge_e": -2.08}, {"element": "Al", "height_ang": 0.57, "neighbours_ang": "2 As at 2.305, 1 As at 2.430", "bader_charge_e": 2.06}, {"element": "As", "height_ang": 3.0, "neighbours_ang": "1 Al at 2.430, 3 Al at 2.458", "bader_charge_e": -2.14}, {"element": "Al", "height_ang": 3.81, "neighbours_ang": "1 As at 2.450, 3 As at 2.458", "bader_charge_e": 2.11}], "cell_ang": [[4.016, 0.0, 0.0], [2.008, 3.478, 0.0], [-1.004, 1.739, 23.186]], "atoms_ang": ["Al 2.008 1.159 0.330", "As 2.008 1.159 2.785", "Al 4.016 2.318 3.611", "As 4.016 2.318 6.065", "Al 2.008 3.478 6.889", "As 2.008 3.478 9.310", "Al 3.012 1.739 10.443", "As 3.012 1.739 12.874", "Al 1.004 2.898 13.691", "As 1.004 2.898 16.141", "Al 3.012 4.057 16.964", "As 3.012 4.057 19.416", "Al 3.012 1.739 20.238", "As 3.012 1.739 22.692"]}}, "energy_at_the_straight_path's_end_mJ_per_m2": {"r2SCAN": 32.6, "HSE06": 29.3, "PBEsol": 23.7, "LDA": 25.3}, "perfect_crystal_r2SCAN": {"space_group": "F-43m (216)", "unstrained_cell_to_which_the_indices_refer": {"a_ang": 5.679, "b_ang": 5.679, "c_ang": 5.679, "alpha": 90.0, "beta": 90.0, "gamma": 90.0}, "bulk_modulus_at_fixed_shape_and_sites_GPa": 76, "unstrained_gap_eV": 1.81, "atoms": [{"element": "Al", "neighbours_ang": "4 As at 2.459", "bader_charge_e": 2.1}, {"element": "As", "neighbours_ang": "4 Al at 2.459", "bader_charge_e": -2.12}]}, "run_times": ["r²SCAN relaxation of the perfect crystal, in the DFT code (2 atoms): 7 s on 8 vCPUs (AMD EPYC).", "a search of paths of slip on the learned potential PET-MAD (8 atoms): 23 s on 16 vCPUs (AMD EPYC).", "r²SCAN single points of the perfect crystal, in the DFT code (14 atoms): 243 s on 8 vCPUs (Intel Xeon).", "r²SCAN relaxations and single points along a slip, in the DFT code, 2 runs (14 atoms): 237 to 971 s each on 16 vCPUs (AMD EPYC 9755).", "HSE06 single points on r²SCAN's structures, in the DFT code (14 atoms): 213 s on 16 vCPUs (Intel Xeon 6975P-C).", "PBEsol search for the perfect crystal's volume, in the DFT code (2 atoms): 4 s on 8 vCPUs (AMD EPYC).", "PBEsol single points on r²SCAN's structures, in the DFT code (14 atoms): 80 s on 16 vCPUs (Intel Xeon 6975P-C).", "LDA search for the perfect crystal's volume, in the DFT code (2 atoms): 10 s on 8 vCPUs (Intel Xeon).", "LDA single points on r²SCAN's structures, in the DFT code (14 atoms): 94 s on 16 vCPUs (AMD EPYC 9755)."]}